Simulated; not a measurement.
{"material": "Cmcm ZrGe₂(001) on Pnnm FeP₂(001)", "family": "metals on semiconductors and insulators", "design": {"substrate": "FeP2", "film": "ZrGe2", "fit": 1}, "method": "One abrupt interface between two stoichiometric slabs in vacuum, at 0 K, with the film strained to the substrate. Indices are on the axes of each space group's standard setting. Each crystal was relaxed beforehand in r²SCAN+rVV10 in VASP. The learned potential PET-MAD ranked its faces and endings, and with D3 chose the arrangement, and but for magnetic metals and some other magnets set the film's thinning and inner displacements and each slab's far face, which DFT holds as they are. r²SCAN+rVV10 in our DFT code (PAW, 480 eV, dipole correction) relaxed up to 6 Å on each side of the interface, and the same atoms of each slab alone, for up to three pairs of endings. The values are those of the pair with the highest work of separation less the cost of its two cuts, which is the potential's less what the bare slabs gain in DFT. Band edges are those of the unstrained bulk crystals in HSE06, plus any spin–orbit shift from r²SCAN in VASP, lined up by the atoms' potentials in each slab's middle, and followed to the interface along any field there.", "check_against_measurements": {"summary": "The barriers were compared with published measurements on 249 pairs, whatever face was measured and with a pair's two barriers related by its measured gap, and were 0.45 eV off for electrons and 0.53 for holes (root mean square), with the largest misses on wide gaps. Their differences between two substrates under one metal beat predicting none, though for electrons only narrowly without the gaps of over 5 eV, but those between two metals on one substrate didn't: they were 0.44 eV off against 0.38, though 70% of those measured at 0.2 eV or more had the right sign. The works were compared with those of 62 pairs, mostly from liquid drops on ceramics or glass and then raised by 28% (the median by which the solid metals' calculated surface energies exceed their liquids' measured surface tensions), and were 0.76 J/m² too high on average, most of all on nitrides, SiC and diamond, and their differences were worse than predicting none (1.04 against 0.54 J/m²). The dipole is unchecked. Where two metals' barriers were calculated to differ by 0.65 eV or more, the measured difference was typically a third of that, so a ranking of metals is the calculation's, and may not hold in real contacts. The 25 electron barriers that were calculated at 0.6 eV or less, with 1.5 eV or more for holes, were 0.5 eV too low on average. About a fifth of the library was added after this comparison: most of its magnets, ordered alloys and semimetals, every crystal of over 24 atoms, and those with Pr, Nd or a noble gas. Eleven electron barriers with those metals, seven of them Cr's, were then 0.77 eV off, or 0.43 without Cr on BN, which was 2.2 eV too low. Three more were stopped unfinished.", "properties": {"electron barrier": {"bar": "missed, with an error in a change of substrate of 0.63 eV, against a bar of 0.40 and 1.31 for predicting no change", "least_change_taken_as_resolved": "0.65 eV"}, "hole barrier": {"bar": "missed, with an error in a change of substrate of 0.80 eV, against a bar of 0.40 and 1.71 for predicting no change", "least_change_taken_as_resolved": "0.8 eV"}}, "failed": {"a barrier's change between two metals on one substrate": "an error of 0.44 eV, against a bar of 0.40 and 0.38 for predicting no change", "work of separation": "an error in a change of 1.04 J/m², against a bar of 0.45 and 0.54 for predicting no change"}}, "known_limit": "Against measurements of liquid metals on crystals with a gap, this method's works of separation did worse than predicting no change. They are those of ideal, clean faces, and can be many times the measured ones, above all on diamond, SiC and nitrides.", "warnings": ["Nothing tests how far the two crystals would react in time, or whether this interface could be grown. Other faces, endings or oxygen contents can give very different values."], "caution": "Some of these results are doubtful; see the notes after them.", "substrate": {"formula": "FeP2", "space_group": "Pnnm", "lattice_lengths_A": [4.918, 5.621, 2.711], "face": "(001)", "cells_in_the_ending": 1, "outer_planes_before_relaxing": "FeP₂, FeP₂ at 1.4 Å, FeP₂ at 2.7 Å", "on_the_relaxed_bare_face": "each element's outermost atom lies at a depth of 0.0 Å for P and 0.0 Å for Fe", "hse06_gap_eV": 1.61, "r2scan_rvv10_gap_without_spin_orbit_coupling_eV": 0.68, "spin_orbit_coupling_included": false, "bare_ionisation_energy_eV": 5.76, "bare_electron_affinity_eV": 4.14}, "film": {"formula": "ZrGe2", "space_group": "Cmcm", "lattice_lengths_A": [3.81, 15.131, 3.762], "face": "(001)", "cells_in_the_ending": 1, "outer_planes_before_relaxing": "ZrGe₂, ZrGe₂ at 1.9 Å", "on_the_relaxed_bare_face": "each element's outermost atom lies at a depth of 0.0 Å for Ge and 0.2 Å for Zr", "note": "The lattice lengths are the unstrained crystal's, and the bare levels the strained film's.", "bare_work_function_eV": 4.21}, "fit": "3 cells of ZrGe₂(001) on 3 of FeP₂(001), with [1-10] along [110], in 82.9 Å² and 216 atoms; the film is strained by +0.9% and −5.0% in the plane and +1.5% along its normal", "values": {"electron_barrier_eV": 0.81, "hole_barrier_eV": 0.81, "work_of_separation_J_per_m2": 2.49, "shortest_distance_across_A": 2.3, "interface_dipole_eV": -0.74}, "standard_errors": {}, "definitions": {"electron_barrier_eV": "The substrate's conduction edge less the Fermi level.", "hole_barrier_eV": "The Fermi level less the substrate's valence edge.", "work_of_separation_J_per_m2": "The energy to part the interface into two relaxed slabs, with the film still strained.", "shortest_distance_across_A": "The shortest distance between an atom of the substrate and one of the film.", "interface_dipole_eV": "How far joining raises the film's levels against the substrate's, from where a common vacuum level puts them."}, "search": ["the learned potential PET-MAD, with D3's dispersion, relaxed 32 placings, and has a work of separation of 2.58 J/m² for this one", "FeP₂ ends, before relaxing and in one cell of its face, in FeP₂, FeP₂ at 1.4 Å, FeP₂ at 2.7 Å", "ZrGe₂ ends, before relaxing and in one cell of its face, in ZrGe₂, ZrGe₂ at 1.9 Å"], "other_endings": [], "bonding": "shortest distance across 2.30 Å (Ge–Fe, the film's atom first); contacts within 1.17 times their covalent radii and 0.7 Å of both atoms' shortest: Ge–Fe 4.8 per nm² at 2.30–2.62 Å, Ge–P 7.2 per nm² at 2.35–2.59 Å, Zr–P 8.4 per nm² at 2.62–3.28 Å, Zr–Fe 3.6 per nm² at 2.79–2.95 Å", "structure": {"cell_A": [[4.918, 5.621, 0.0], [-9.836, 5.621, 0.0], [0.0, 0.0, 50.4]], "symbols": "Fe P P Fe P P Fe P P Fe P P Fe P P Fe P P Fe P P Fe P P Fe P P Fe P P Fe P P Fe P P Fe P P Fe P P Fe P P Fe P P Fe P P Fe P P Fe P P Fe P P Fe P P Fe P P Fe P P Fe P P Fe P P Fe P P Fe P P Fe P P Fe P P Fe P P Fe P P Fe P P Fe P P Fe P P Fe P P Fe P P Fe P P Fe P P Fe P P Fe P P Fe P P Fe P P Fe P P Fe P P Fe P P Fe P P Fe P P Fe P P Fe P P Fe P P Fe P P Zr Ge Ge Zr Ge Ge Zr Ge Ge Zr Ge Ge Zr Ge Ge Zr Ge Ge Zr Ge Ge Zr Ge Ge Zr Ge Ge Zr Ge Ge Zr Ge Ge Zr Ge Ge Zr Ge Ge Zr Ge Ge Zr Ge Ge Zr Ge Ge Zr Ge Ge Zr Ge Ge Zr Ge Ge Zr Ge Ge Zr Ge Ge", "substrate_atoms": 153, "positions_from_the_learned_potential_A": [[-4.92, 5.62, 7.68], [-5.71, 3.6, 7.66], [-4.12, 7.64, 7.67], [-2.46, 8.43, 8.89], [-8.21, 4.89, 8.86], [-1.62, 6.36, 8.86], [-4.92, 5.62, 10.29], [-5.76, 3.56, 10.27], [-4.08, 7.69, 10.27], [-2.46, 8.43, 11.61], [-8.22, 4.89, 11.61], [-1.62, 6.35, 11.61], [-4.92, 5.62, 12.95], [-5.76, 3.55, 12.95], [-4.08, 7.7, 12.95], [-2.46, 8.43, 14.31], [-8.22, 4.89, 14.31], [-1.62, 6.36, 14.31], [-4.92, 5.62, 15.66], [-5.76, 3.55, 15.66], [-4.08, 7.7, 15.66], [-2.46, 8.43, 17.02], [-8.22, 4.89, 17.02], [-1.62, 6.36, 17.02], [-4.92, 5.62, 18.37], [-5.76, 3.55, 18.37], [-4.08, 7.7, 18.37], [-2.46, 8.43, 19.73], [-8.22, 4.89, 19.73], [-1.62, 6.36, 19.73], [-4.92, 5.62, 21.08], [-5.76, 3.55, 21.08], [-4.08, 7.7, 21.08], [-2.46, 8.43, 22.44], [-8.22, 4.89, 22.44], [-1.62, 6.36, 22.44], [-4.92, 5.62, 23.79], [-5.76, 3.55, 23.79], [-4.08, 7.7, 23.79], [-2.46, 8.43, 25.13], [-8.22, 4.89, 25.15], [-1.61, 6.35, 25.16], [-4.92, 5.62, 26.46], [-5.76, 3.54, 26.47], [-4.08, 7.68, 26.47], [-2.46, 8.41, 27.85], [-8.26, 4.88, 27.91], [-1.62, 6.35, 27.93], [-5.0, 5.63, 29.09], [-5.74, 3.64, 29.08], [-4.03, 7.69, 29.25], [-9.83, 5.62, 7.68], [-5.71, 9.22, 7.66], [0.8, 2.02, 7.67], [2.46, 2.81, 8.89], [1.62, 4.89, 8.86], [-6.53, 6.36, 8.86], [-9.83, 5.62, 10.29], [-5.76, 9.18, 10.27], [0.84, 2.07, 10.27], [2.46, 2.81, 11.61], [1.62, 4.89, 11.61], [-6.54, 6.35, 11.61], [0.0, 0.0, 12.95], [-5.76, 9.17, 12.95], [0.84, 2.08, 12.95], [2.46, 2.81, 14.31], [1.62, 4.89, 14.31], [-6.54, 6.36, 14.31], [0.0, 0.0, 15.66], [-5.76, 9.17, 15.66], [0.84, 2.08, 15.66], [2.46, 2.81, 17.02], [1.62, 4.89, 17.02], [-6.54, 6.36, 17.02], [0.0, 0.0, 18.37], [-5.76, 9.17, 18.37], [0.84, 2.08, 18.37], [2.46, 2.81, 19.73], [1.62, 4.89, 19.73], [-6.54, 6.36, 19.73], [0.0, 0.0, 21.08], [-5.76, 9.17, 21.08], [0.84, 2.08, 21.08], [2.46, 2.81, 22.44], [1.62, 4.89, 22.44], [-6.54, 6.36, 22.44], [0.0, 0.0, 23.79], [-5.76, 9.17, 23.79], [0.84, 2.08, 23.79], [2.46, 2.81, 25.11], [1.61, 4.89, 25.15], [-6.54, 6.35, 25.14], [-4.92, 11.24, 26.47], [-5.74, 9.16, 26.45], [0.84, 2.07, 26.45], [-7.35, 8.42, 27.75], [1.64, 4.89, 27.91], [-6.56, 6.36, 27.83], [-0.05, 0.03, 29.17], [-5.91, 9.27, 29.18], [0.87, 2.03, 29.09], [0.0, 5.62, 7.68], [-0.79, 3.6, 7.66], [0.8, 7.64, 7.67], [-2.46, 2.81, 8.89], [-3.29, 4.89, 8.86], [3.3, 6.36, 8.86], [0.0, 5.62, 10.29], [-0.84, 3.56, 10.27], [0.84, 7.69, 10.27], [-2.46, 2.81, 11.61], [-3.3, 4.89, 11.61], [3.3, 6.35, 11.61], [-0.0, 5.62, 12.95], [-0.84, 3.55, 12.95], [0.84, 7.7, 12.95], [-2.46, 2.81, 14.31], [-3.3, 4.89, 14.31], [3.3, 6.36, 14.31], [-0.0, 5.62, 15.66], [-0.84, 3.55, 15.66], [0.84, 7.7, 15.66], [-2.46, 2.81, 17.02], [-3.3, 4.89, 17.02], [3.3, 6.36, 17.02], [-0.0, 5.62, 18.37], [-0.84, 3.55, 18.37], [0.84, 7.7, 18.37], [-2.46, 2.81, 19.73], [-3.3, 4.89, 19.73], [3.3, 6.36, 19.73], [-0.0, 5.62, 21.08], [-0.84, 3.55, 21.08], [0.84, 7.7, 21.08], [-2.46, 2.81, 22.44], [-3.3, 4.89, 22.44], [3.3, 6.36, 22.44], [-0.0, 5.62, 23.79], [-0.84, 3.55, 23.79], [0.84, 7.7, 23.79], [-2.46, 2.81, 25.13], [-3.3, 4.89, 25.15], [3.3, 6.35, 25.15], [-0.0, 5.63, 26.48], [-0.84, 3.55, 26.46], [0.84, 7.69, 26.47], [-2.47, 2.82, 27.79], [-3.33, 4.9, 27.9], [3.29, 6.37, 27.86], [0.03, 5.63, 29.14], [-0.79, 3.55, 29.01], [0.91, 7.65, 29.2], [2.0, 5.68, 42.51], [-0.6, 4.79, 42.74], [-0.28, 1.03, 42.6], [0.66, 3.0, 40.74], [3.35, 4.21, 40.65], [-1.94, 2.0, 40.8], [2.03, 5.73, 38.75], [-0.68, 4.49, 38.79], [-0.27, 1.08, 38.8], [0.66, 2.98, 36.88], [3.35, 4.2, 36.88], [-1.95, 2.01, 36.88], [2.03, 5.72, 35.0], [-0.64, 4.55, 34.97], [-0.25, 1.04, 34.99], [0.65, 3.03, 33.13], [3.31, 4.16, 33.08], [-1.94, 1.94, 33.07], [2.01, 5.64, 31.11], [-0.65, 4.64, 31.14], [-0.21, 1.05, 31.26], [-1.28, 7.55, 42.51], [-3.88, 6.66, 42.74], [-3.56, 2.91, 42.6], [-2.62, 4.88, 40.74], [0.07, 6.08, 40.65], [-5.22, 3.87, 40.8], [-1.25, 7.61, 38.75], [-3.96, 6.36, 38.79], [-3.55, 2.95, 38.8], [-2.62, 4.86, 36.88], [0.07, 6.07, 36.88], [-5.23, 3.88, 36.88], [-1.26, 7.59, 35.0], [-3.96, 6.37, 34.96], [-3.58, 2.95, 34.96], [-2.59, 4.85, 33.11], [0.11, 6.23, 33.03], [-5.34, 3.84, 32.9], [-1.43, 7.5, 30.86], [-4.01, 6.18, 31.13], [-3.46, 2.96, 31.31], [-4.56, 9.42, 42.51], [-7.16, 8.53, 42.74], [-6.84, 4.78, 42.6], [-5.9, 6.75, 40.74], [-3.21, 7.95, 40.65], [-8.5, 5.75, 40.8], [-4.53, 9.48, 38.75], [-7.23, 8.23, 38.79], [-6.83, 4.82, 38.8], [-5.9, 6.73, 36.88], [-3.21, 7.94, 36.88], [-8.51, 5.76, 36.88], [-4.53, 9.45, 34.99], [-7.22, 8.24, 35.0], [-6.82, 4.81, 34.97], [-5.93, 6.76, 33.08], [-3.15, 7.89, 33.06], [-8.51, 5.78, 33.1], [-4.51, 9.42, 31.34], [-7.32, 8.36, 30.98], [-6.81, 4.97, 30.92]], "relaxed_positions_A": [[-4.92, 5.62, 7.68], [-5.71, 3.6, 7.66], [-4.12, 7.64, 7.67], [-2.46, 8.43, 8.89], [-8.21, 4.89, 8.86], [-1.62, 6.36, 8.86], [-4.92, 5.62, 10.29], [-5.76, 3.56, 10.27], [-4.08, 7.69, 10.27], [-2.46, 8.43, 11.61], [-8.22, 4.89, 11.61], [-1.62, 6.35, 11.61], [-4.92, 5.62, 12.95], [-5.76, 3.55, 12.95], [-4.08, 7.7, 12.95], [-2.46, 8.43, 14.31], [-8.22, 4.89, 14.31], [-1.62, 6.36, 14.31], [-4.92, 5.62, 15.66], [-5.76, 3.55, 15.66], [-4.08, 7.7, 15.66], [-2.46, 8.43, 17.02], [-8.22, 4.89, 17.02], [-1.62, 6.36, 17.02], [-4.92, 5.62, 18.37], [-5.76, 3.55, 18.37], [-4.08, 7.7, 18.37], [-2.46, 8.43, 19.73], [-8.22, 4.89, 19.73], [-1.62, 6.36, 19.73], [-4.92, 5.62, 21.08], [-5.76, 3.55, 21.08], [-4.08, 7.7, 21.08], [-2.46, 8.43, 22.44], [-8.22, 4.89, 22.44], [-1.62, 6.36, 22.44], [-4.92, 5.62, 23.79], [-5.76, 3.55, 23.79], [-4.08, 7.7, 23.79], [-2.46, 8.43, 25.16], [-8.22, 4.88, 25.17], [-1.62, 6.36, 25.16], [-4.92, 5.63, 26.51], [-5.76, 3.55, 26.49], [-4.07, 7.69, 26.51], [-2.43, 8.41, 27.92], [-8.24, 4.89, 27.99], [-1.59, 6.34, 27.96], [-4.92, 5.64, 29.19], [-5.75, 3.65, 29.18], [-3.93, 7.61, 29.31], [-9.83, 5.62, 7.68], [-5.71, 9.22, 7.66], [0.8, 2.02, 7.67], [2.46, 2.81, 8.89], [1.62, 4.89, 8.86], [-6.53, 6.36, 8.86], [-9.83, 5.62, 10.29], [-5.76, 9.18, 10.27], [0.84, 2.07, 10.27], [2.46, 2.81, 11.61], [1.62, 4.89, 11.61], [-6.54, 6.35, 11.61], [0.0, 0.0, 12.95], [-5.76, 9.17, 12.95], [0.84, 2.08, 12.95], [2.46, 2.81, 14.31], [1.62, 4.89, 14.31], [-6.54, 6.36, 14.31], [0.0, 0.0, 15.66], [-5.76, 9.17, 15.66], [0.84, 2.08, 15.66], [2.46, 2.81, 17.02], [1.62, 4.89, 17.02], [-6.54, 6.36, 17.02], [0.0, 0.0, 18.37], [-5.76, 9.17, 18.37], [0.84, 2.08, 18.37], [2.46, 2.81, 19.73], [1.62, 4.89, 19.73], [-6.54, 6.36, 19.73], [0.0, 0.0, 21.08], [-5.76, 9.17, 21.08], [0.84, 2.08, 21.08], [2.46, 2.81, 22.44], [1.62, 4.89, 22.44], [-6.54, 6.36, 22.44], [0.0, 0.0, 23.79], [-5.76, 9.17, 23.79], [0.84, 2.08, 23.79], [2.46, 2.81, 25.16], [1.62, 4.89, 25.16], [-6.53, 6.35, 25.16], [-4.91, 11.23, 26.51], [-5.74, 9.16, 26.5], [0.83, 2.06, 26.46], [-7.36, 8.42, 27.85], [1.63, 4.89, 27.9], [-6.53, 6.36, 27.91], [-0.07, 0.05, 29.19], [-6.05, 9.38, 29.34], [0.79, 2.02, 29.0], [0.0, 5.62, 7.68], [-0.79, 3.6, 7.66], [0.8, 7.64, 7.67], [-2.46, 2.81, 8.89], [-3.29, 4.89, 8.86], [3.3, 6.36, 8.86], [0.0, 5.62, 10.29], [-0.84, 3.56, 10.27], [0.84, 7.69, 10.27], [-2.46, 2.81, 11.61], [-3.3, 4.89, 11.61], [3.3, 6.35, 11.61], [0.0, 5.62, 12.95], [-0.84, 3.55, 12.95], [0.84, 7.7, 12.95], [-2.46, 2.81, 14.31], [-3.3, 4.89, 14.31], [3.3, 6.36, 14.31], [0.0, 5.62, 15.66], [-0.84, 3.55, 15.66], [0.84, 7.7, 15.66], [-2.46, 2.81, 17.02], [-3.3, 4.89, 17.02], [3.3, 6.36, 17.02], [0.0, 5.62, 18.37], [-0.84, 3.55, 18.37], [0.84, 7.7, 18.37], [-2.46, 2.81, 19.73], [-3.3, 4.89, 19.73], [3.3, 6.36, 19.73], [0.0, 5.62, 21.08], [-0.84, 3.55, 21.08], [0.84, 7.7, 21.08], [-2.46, 2.81, 22.44], [-3.3, 4.89, 22.44], [3.3, 6.36, 22.44], [0.0, 5.62, 23.79], [-0.84, 3.55, 23.79], [0.84, 7.7, 23.79], [-2.46, 2.81, 25.14], [-3.3, 4.89, 25.16], [3.3, 6.35, 25.16], [-0.01, 5.63, 26.49], [-0.85, 3.56, 26.47], [0.83, 7.7, 26.47], [-2.49, 2.82, 27.82], [-3.32, 4.89, 27.92], [3.28, 6.36, 27.87], [0.06, 5.61, 29.19], [-0.81, 3.55, 29.07], [1.02, 7.58, 29.28], [2.3, 5.6, 42.58], [-0.3, 4.71, 42.8], [0.02, 0.96, 42.66], [0.96, 2.93, 40.8], [3.65, 4.13, 40.72], [-1.65, 1.92, 40.86], [2.33, 5.66, 38.81], [-0.38, 4.41, 38.85], [0.03, 1.0, 38.86], [0.96, 2.91, 36.95], [3.65, 4.12, 36.95], [-1.66, 1.93, 36.95], [2.32, 5.64, 35.06], [-0.36, 4.46, 35.01], [0.04, 0.98, 35.03], [0.96, 2.93, 33.11], [3.68, 4.19, 33.13], [-1.65, 1.87, 33.09], [2.3, 5.57, 31.1], [-0.37, 4.51, 31.18], [0.09, 1.0, 31.27], [-0.98, 7.47, 42.58], [-3.58, 6.58, 42.8], [-3.26, 2.83, 42.66], [-2.32, 4.8, 40.8], [0.37, 6.0, 40.72], [-4.92, 3.8, 40.86], [-0.95, 7.53, 38.81], [-3.66, 6.28, 38.85], [-3.25, 2.87, 38.86], [-2.32, 4.78, 36.95], [0.37, 5.99, 36.95], [-4.93, 3.81, 36.95], [-0.97, 7.5, 35.04], [-3.66, 6.3, 35.02], [-3.28, 2.86, 35.01], [-2.32, 4.77, 33.16], [0.43, 6.1, 33.09], [-5.0, 3.76, 32.99], [-1.05, 7.4, 31.02], [-3.59, 6.05, 31.1], [-3.11, 2.91, 31.3], [-4.26, 9.35, 42.58], [-6.86, 8.46, 42.8], [-6.54, 4.71, 42.66], [-5.6, 6.68, 40.8], [-2.91, 7.88, 40.72], [-8.2, 5.67, 40.86], [-4.23, 9.4, 38.81], [-6.94, 8.16, 38.85], [-6.53, 4.75, 38.86], [-5.6, 6.66, 36.95], [-2.91, 7.87, 36.95], [-8.21, 5.68, 36.95], [-4.23, 9.38, 35.05], [-6.93, 8.18, 35.02], [-6.53, 4.73, 35.01], [-5.6, 6.66, 33.12], [-2.91, 7.82, 33.08], [-8.2, 5.69, 33.14], [-4.22, 9.36, 31.25], [-6.91, 8.28, 31.22], [-6.52, 4.85, 31.11]], "largest_force_eV_per_A": 0.056}, "notes_on_the_results": {"warnings": ["Alone, the slab of FeP₂ has states deep in its gap, as a face that isn't fully reconstructed does. Its bare levels, the dipole and the work may therefore be far from a real surface's, and so may the line-up where the crystals hardly bond."]}, "run_times": ["structure search with the learned potential PET-MAD and D3 (216 atoms): 302 s on 16 vCPUs (Intel Xeon).", "r²SCAN+rVV10 potentials and edges of a bulk crystal in our DFT code (6 atoms): 7 s on 16 vCPUs (AMD EPYC).", "HSE06 band edges of a bulk crystal in our DFT code (6 atoms): 6 s on 16 vCPUs (AMD EPYC).", "r²SCAN+rVV10 relaxation of a slab in our DFT code, 3 runs (63 to 216 atoms): 147 to 2,438 s each on 16 vCPUs (Intel Xeon).", "r²SCAN+rVV10 single point of a slab in our DFT code (216 atoms): 371 s on 60 vCPUs (Intel Xeon).", "r²SCAN+rVV10 single point of a slab in our DFT code, 2 runs (63 to 153 atoms): 122 to 360 s each on 16 vCPUs (Intel Xeon)."]}